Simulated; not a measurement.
{"material": "R-3c PrAlO₃(10-14) on F-43m AlP(110)", "family": "junctions of semiconductors and insulators", "design": {"substrate": "AlP", "film": "PrAlO3", "fit": 1}, "method": "One abrupt interface between two stoichiometric slabs in vacuum, at 0 K, with the film strained to the substrate. Indices are on the axes of each space group's standard setting. Each crystal was relaxed beforehand in r²SCAN+rVV10 in VASP. The learned potential PET-MAD ranked its faces and endings, and with D3 chose the arrangement, and but for magnetic metals and some other magnets set the film's thinning and inner displacements and each slab's far face, which DFT holds as they are. r²SCAN+rVV10 in our DFT code (PAW, 480 eV, dipole correction) relaxed up to 6 Å on each side of the interface, and the same atoms of each slab alone, for up to three pairs of endings. The values are those of the pair with the highest work of separation less the cost of its two cuts, which is the potential's less what the bare slabs gain in DFT. Band edges are those of the unstrained bulk crystals in HSE06, plus any spin–orbit shift from r²SCAN in VASP, lined up by the atoms' potentials in each slab's middle, and followed to the interface along any field there.", "check_against_measurements": {"summary": "The valence offsets were compared with published measurements on 103 pairs, whatever face was measured, and the conduction offsets on 40, many of them derived from measured gaps. They were 0.91 and 0.93 eV off (root mean square). Half of the valence offsets were within 0.38 eV, but 19 missed by over 1 eV, and the worst by 3.9 eV. Sorted afterwards, those with a face that is said to be made neutral by a partly filled plane, or with a warning of a field, did no better than predicting no change, and those with a gap of over 6 eV were about 1.2 eV off. The work and the dipole are unchecked. About a fifth of the library was added after this comparison: most of its magnets, ordered alloys and semimetals, every crystal of over 24 atoms, and those with Pr, Nd or a noble gas.", "properties": {"valence offset": {"bar": "missed, with a mean error in a change of 0.92 eV, against a bar of 0.35 and 1.76 for predicting no change", "least_change_taken_as_resolved": "0.95 eV"}, "conduction offset": {"bar": "missed, with a mean error in a change of 0.70 eV, against a bar of 0.35 and 1.42 for predicting no change", "least_change_taken_as_resolved": "0.95 eV"}}}, "known_limit": "Our DFT code often warns that a k-mesh, which is shifted off Γ, lacks the crystal's symmetry. For 107 bulk crystals with that warning, the HSE06 gaps were within 0.1 eV of VASP's. Its effect on the slabs is untested.", "warnings": ["The 4f electrons of Pr are held in the core, as for a trivalent atom, by pslibrary's PAW files with an added f projector that was set by agreement with VASP.", "In real PrAlO₃, 4f levels can lie inside this gap, which may then be narrower by over 1 eV, with a higher valence edge, and neither code has them.", "Nothing tests how far the two crystals would react in time, or whether this interface could be grown. Other faces, endings or oxygen contents can give very different values."], "caution": "Some of these results are doubtful; see the notes after them.", "substrate": {"formula": "AlP", "space_group": "F-43m", "lattice_lengths_A": [5.464, 5.464, 5.464], "face": "(110)", "cells_in_the_ending": 1, "outer_planes_before_relaxing": "AlP, AlP at 1.9 Å", "on_the_relaxed_bare_face": "each element's outermost atom lies at a depth of 0.0 Å for P and 0.6 Å for Al", "hse06_gap_eV": 2.27, "r2scan_rvv10_gap_without_spin_orbit_coupling_eV": 1.86, "spin_orbit_coupling_included": false, "bare_ionisation_energy_eV": 6.28, "bare_electron_affinity_eV": 4.02}, "film": {"formula": "PrAlO3", "space_group": "R-3c", "lattice_lengths_A": [5.335, 5.335, 12.949], "face": "(10-14)", "cells_in_the_ending": 1, "outer_planes_before_relaxing": "O₂, Pr₂Al₂O₂ at 1.2 Å, O₄ at 2.5 Å (the cut goes through a plane of O₄, and leaves it partly filled, with O₂)", "on_the_relaxed_bare_face": "each element's outermost atom lies at a depth of 0.0 Å for O, 0.9 Å for Pr and 1.1 Å for Al", "note": "The lattice lengths are the unstrained crystal's, and the bare levels the strained film's.", "hse06_gap_eV": 5.44, "r2scan_rvv10_gap_without_spin_orbit_coupling_eV": 4.48, "spin_orbit_coupling_included": true, "bare_ionisation_energy_eV": 7.76, "bare_electron_affinity_eV": 2.31}, "fit": "1 cell of PrAlO₃(10-14) on 2 of AlP(110), with [1-210] along [001], in 42.2 Å² and 110 atoms; the film is strained by +2.7% and +2.4% in the plane and −1.2% along its normal", "values": {"valence_offset_eV": -3.3, "conduction_offset_eV": -0.12, "work_of_separation_J_per_m2": 1.92, "shortest_distance_across_A": 1.78, "interface_dipole_eV": -1.83, "alignment": "between types I and II, as the two conduction edges are nearly level"}, "standard_errors": {}, "definitions": {"valence_offset_eV": "The film's valence edge less the substrate's.", "conduction_offset_eV": "The film's conduction edge less the substrate's.", "work_of_separation_J_per_m2": "The energy to part the interface into two relaxed slabs, with the film still strained.", "shortest_distance_across_A": "The shortest distance between an atom of the substrate and one of the film.", "interface_dipole_eV": "How far joining raises the film's levels against the substrate's, from where a common vacuum level puts them."}, "search": ["the learned potential PET-MAD, with D3's dispersion, relaxed 32 placings, and has a work of separation of 1.98 J/m² for this one", "AlP ends, before relaxing and in one cell of its face, in AlP, AlP at 1.9 Å", "PrAlO₃ ends, before relaxing and in one cell of its face, in O₂, Pr₂Al₂O₂ at 1.2 Å, O₄ at 2.5 Å (the cut goes through a plane of O₄, and leaves it partly filled, with O₂)", "the potential has no spin, and was given La in place of Pr"], "other_endings": [], "bonding": "shortest distance across 1.78 Å (O–Al, the film's atom first); contacts within 1.17 times their covalent radii and 0.7 Å of both atoms' shortest: O–Al 4.7 per nm² at 1.78–1.80 Å, Pr–P 4.7 per nm² at 2.85–2.88 Å", "structure": {"cell_A": [[0.0, 5.464, 0.0], [-7.727, 0.0, 0.0], [0.0, 0.0, 50.4]], "symbols": "Al P Al P Al P Al P Al P Al P Al P Al P Al P Al P Al P Al P Al P Al P Al P Al P Al P Al P Al P Al P O O Pr Pr Al Al O O O O O O Pr Pr Al Al O O O O O O Pr Pr Al Al O O O O O O Pr Pr Al Al O O O O O O Pr Pr Al Al O O O O O O Pr Pr Al Al O O O O O O Pr Pr Al Al O O O O", "substrate_atoms": 40, "positions_from_the_learned_potential_A": [[-1.94, 2.33, 7.26], [-3.87, 1.22, 6.66], [-3.86, 0.0, 8.68], [-1.93, 4.1, 8.77], [-1.93, 2.72, 10.71], [-3.86, 1.34, 10.67], [-3.86, 0.0, 12.62], [-1.93, 4.1, 12.62], [-1.93, 2.73, 14.55], [-3.86, 1.37, 14.55], [-3.86, 0.0, 16.48], [-1.93, 4.1, 16.48], [-1.93, 2.73, 18.41], [-3.86, 1.37, 18.41], [-3.86, 5.46, 20.35], [-1.93, 4.09, 20.33], [-1.93, 2.73, 22.27], [-3.86, 1.37, 22.27], [-3.88, 5.39, 24.14], [-1.93, 4.03, 24.2], [-5.8, 2.33, 7.26], [-0.0, 1.22, 6.66], [-0.0, 0.0, 8.68], [-5.8, 4.1, 8.77], [-5.79, 2.72, 10.71], [-7.73, 1.34, 10.67], [0.0, 0.0, 12.62], [-5.8, 4.1, 12.62], [-5.8, 2.73, 14.55], [0.0, 1.37, 14.55], [0.0, 0.0, 16.48], [-5.8, 4.1, 16.48], [-5.8, 2.73, 18.41], [0.0, 1.37, 18.41], [-0.0, 5.46, 20.34], [-5.79, 4.09, 20.33], [-5.79, 2.72, 22.26], [-0.0, 1.38, 22.25], [-7.71, 5.4, 24.11], [-5.8, 4.02, 24.17], [-3.91, 3.67, 43.74], [-0.05, 0.28, 43.74], [-5.87, 4.69, 42.84], [-2.0, 4.73, 42.83], [-0.05, 1.76, 42.67], [-3.93, 2.19, 42.67], [-5.87, 2.03, 42.77], [-2.0, 1.92, 42.74], [-3.98, 0.48, 41.74], [-0.09, 3.47, 41.74], [-0.0, 0.78, 41.16], [-3.9, 3.17, 41.16], [-2.0, 1.96, 40.12], [-5.86, 1.99, 40.11], [-3.92, 4.71, 40.12], [-0.06, 4.7, 40.12], [-1.99, 4.79, 40.17], [-5.86, 4.62, 40.11], [-0.15, 3.18, 38.97], [-3.96, 0.77, 38.98], [-3.81, 3.52, 38.62], [-0.01, 0.43, 38.61], [-5.85, 4.7, 37.47], [-1.99, 4.71, 37.48], [-0.05, 1.98, 37.48], [-3.92, 1.97, 37.48], [-5.83, 2.13, 37.53], [-2.01, 1.82, 37.42], [-4.06, 0.46, 36.3], [-0.1, 3.46, 36.31], [-7.61, 0.76, 36.03], [-3.85, 3.22, 36.03], [-1.97, 1.97, 34.85], [-5.83, 1.98, 34.86], [-3.89, 4.71, 34.86], [-0.03, 4.71, 34.86], [-1.94, 4.86, 34.91], [-5.85, 4.55, 34.8], [-0.17, 3.19, 33.69], [-3.93, 0.73, 33.69], [-3.73, 3.49, 33.41], [-7.69, 0.48, 33.41], [-5.81, 4.7, 32.24], [-1.94, 4.71, 32.24], [-0.01, 1.98, 32.24], [-3.87, 1.97, 32.24], [-5.78, 2.13, 32.29], [-1.96, 1.82, 32.18], [-3.99, 0.46, 31.05], [-0.06, 3.38, 30.93], [-7.61, 0.68, 30.86], [-3.81, 3.19, 30.73], [-1.9, 2.01, 29.6], [-5.81, 1.99, 29.63], [-3.87, 4.71, 29.59], [-7.72, 4.74, 29.59], [-1.94, 4.8, 29.63], [-5.8, 4.58, 29.57], [-0.08, 3.45, 28.1], [-3.92, 0.75, 28.45], [-3.79, 3.57, 27.97], [-7.67, 0.63, 28.33], [-5.8, 4.81, 26.97], [-1.92, 4.88, 26.96], [-7.71, 1.92, 27.03], [-3.88, 1.93, 27.05], [-5.8, 2.12, 27.11], [-1.94, 1.92, 27.11], [-3.91, 0.61, 25.8], [-7.68, 0.65, 25.74]], "relaxed_positions_A": [[-1.94, 2.33, 7.26], [-3.87, 1.22, 6.66], [-3.86, 0.0, 8.68], [-1.93, 4.1, 8.77], [-1.93, 2.72, 10.71], [-3.86, 1.34, 10.67], [-3.86, 0.0, 12.62], [-1.93, 4.1, 12.62], [-1.93, 2.73, 14.55], [-3.86, 1.37, 14.55], [-3.86, 0.0, 16.48], [-1.93, 4.1, 16.48], [-1.93, 2.73, 18.41], [-3.86, 1.37, 18.41], [-3.86, 5.46, 20.35], [-1.93, 4.09, 20.35], [-1.93, 2.73, 22.29], [-3.86, 1.36, 22.29], [-3.89, 5.4, 24.17], [-1.93, 4.03, 24.24], [-5.8, 2.33, 7.26], [-0.0, 1.22, 6.66], [-0.0, 0.0, 8.68], [-5.8, 4.1, 8.77], [-5.79, 2.72, 10.71], [-7.73, 1.34, 10.67], [0.0, 0.0, 12.62], [-5.8, 4.1, 12.62], [-5.8, 2.73, 14.55], [0.0, 1.37, 14.55], [0.0, 0.0, 16.48], [-5.8, 4.1, 16.48], [-5.8, 2.73, 18.41], [0.0, 1.37, 18.41], [-0.0, 5.46, 20.34], [-5.79, 4.1, 20.34], [-5.79, 2.72, 22.27], [-0.0, 1.37, 22.27], [-7.7, 5.41, 24.13], [-5.8, 4.0, 24.22], [-3.92, 3.69, 43.71], [-0.06, 0.31, 43.71], [-5.88, 4.72, 42.8], [-2.02, 4.75, 42.8], [-0.07, 1.78, 42.64], [-3.94, 2.22, 42.64], [-5.88, 2.05, 42.74], [-2.02, 1.95, 42.71], [-3.99, 0.5, 41.71], [-0.11, 3.5, 41.7], [-0.02, 0.8, 41.12], [-3.91, 3.19, 41.13], [-2.02, 1.99, 40.09], [-5.87, 2.01, 40.08], [-3.93, 4.73, 40.09], [-0.08, 4.73, 40.09], [-2.0, 4.81, 40.13], [-5.87, 4.65, 40.08], [-0.17, 3.2, 38.94], [-3.98, 0.79, 38.95], [-3.82, 3.54, 38.58], [-0.03, 0.45, 38.57], [-5.87, 4.73, 37.44], [-2.0, 4.74, 37.45], [-0.07, 2.0, 37.44], [-3.93, 2.0, 37.44], [-5.84, 2.15, 37.5], [-2.02, 1.85, 37.39], [-4.07, 0.48, 36.27], [-0.11, 3.49, 36.27], [-7.63, 0.78, 36.0], [-3.86, 3.24, 35.99], [-1.98, 1.99, 34.82], [-5.84, 2.0, 34.83], [-3.91, 4.73, 34.82], [-0.04, 4.73, 34.82], [-1.95, 4.88, 34.88], [-5.86, 4.58, 34.77], [-0.18, 3.21, 33.65], [-3.95, 0.76, 33.65], [-3.74, 3.51, 33.38], [-7.7, 0.51, 33.37], [-5.82, 4.73, 32.2], [-1.95, 4.74, 32.21], [-0.02, 2.0, 32.21], [-3.88, 2.0, 32.21], [-5.79, 2.15, 32.26], [-1.97, 1.85, 32.15], [-4.04, 0.45, 31.06], [-0.11, 3.43, 30.93], [-7.57, 0.72, 30.84], [-3.78, 3.19, 30.69], [-1.9, 2.04, 29.56], [-5.81, 2.02, 29.61], [-3.87, 4.74, 29.58], [-7.73, 4.77, 29.58], [-1.94, 4.9, 29.64], [-5.8, 4.53, 29.57], [-0.14, 3.47, 28.11], [-3.97, 0.8, 28.48], [-3.75, 3.61, 27.96], [-7.62, 0.66, 28.32], [-5.79, 4.83, 26.98], [-1.92, 4.93, 26.94], [-7.71, 1.93, 27.03], [-3.88, 1.96, 27.05], [-5.8, 2.21, 27.14], [-1.94, 1.89, 27.12], [-3.93, 0.62, 25.84], [-7.65, 0.64, 25.76]], "largest_force_eV_per_A": 0.052}, "notes_on_the_results": {"warnings": ["PrAlO₃'s bare levels, and so the dipole, are those of its partly filled plane, and may be far from a real surface's. So may the line-up, where the crystals hardly bond.", "The joined cell has rearranged, moving an atom of O in PrAlO₃ by 2.8 Å, and another search could end elsewhere."]}, "run_times": ["structure search with the learned potential PET-MAD and D3 (110 atoms): 268 s on 16 vCPUs (AMD EPYC).", "r²SCAN+rVV10 potentials and edges of a bulk crystal in our DFT code, 2 runs (2 to 10 atoms): 10 to 12 s each on 16 vCPUs (AMD EPYC).", "HSE06 band edges of a bulk crystal in our DFT code (2 atoms): 4 s on 16 vCPUs (AMD EPYC).", "HSE06 band edges of a bulk crystal in our DFT code (10 atoms): 59 s on 16 vCPUs (AMD EPYC).", "r²SCAN+rVV10 relaxation of a slab in our DFT code, 3 runs (40 to 110 atoms): 36 to 448 s each on 16 vCPUs (Intel Xeon).", "r²SCAN+rVV10 single point of a slab in our DFT code, 3 runs (40 to 110 atoms): 24 to 110 s each on 16 vCPUs (Intel Xeon)."]}